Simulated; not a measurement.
{"series": "The cleavage of fcc Cu, with In on Cu sites, 1 in 4 cells", "what_changes": "the plane", "about": "These values are gathered from the members' own records, and the series may have further members that aren't given here. A pair of members is compared in the methods that have both. The methods disagree on it if two put it in opposite orders, each by more than any stated margin, and it's otherwise too close to tell if one is within that margin. Signs are counted likewise. A percentage is null where the mean size is within the margin. Agreement between methods doesn't show that they're right.", "quantities": [{"quantity": "the change in the relaxed work of separation, in eV for each guest", "methods_and_checks": ["The work of separation is the energy to part the crystal at a cut, per unit area, and so is the sum of the two new faces' energies. The rigid one moves the two sides apart with no atom relaxed, and the traction is its slope with the opening. The relaxed work's change for each guest is the guest's energy on the new face less that in the crystal, which is the segregation energy in Rice and Wang's theory of embrittlement. A negative one weakens the crystal. The number of guests is fixed, as in a fast fracture, and every cell is neutral. r²SCAN relaxed a member in VASP 6.6.1 (a patched build), and any other functional is a single point on its structures, strained to its own lattice but for HSE06 and r²SCAN+rVV10. On the cases calculated so far, the main method missed its check against published measurements, most of them taken from abstracts or at second hand: against solutes' measured enthalpies of segregation to elements' surfaces, the sign was right in 63 of 69. The size was off by 85% (0.33 eV) at the median of 30, and typically 1.7 times the measured one, and the order was right in 87% of the pairs whose measurements differ by over 30%."], "members": [{"member": "(1 1 1)", "r2SCAN": -1.34, "PBEsol": -1.28, "RPBE": -1.07, "r2SCAN+rVV10": -1.34}, {"member": "(1 0 0)", "r2SCAN": -1.25, "PBEsol": -1.21, "RPBE": -1.01, "r2SCAN+rVV10": -1.29}], "agreement": {"margin": 0.03, "all methods": {"on_each_member's_sign": {"agree": 2, "disagree": 0}, "on_each_pair's_order": {"agree": 1, "disagree": 0}}, "PBEsol against r2SCAN": {"on_each_member's_sign": {"agree": 2, "disagree": 0}, "on_each_pair's_order": {"agree": 1, "disagree": 0}, "mean_difference": 0.05, "mean_absolute_difference_as_percent_of_the_mean_size": 3.9, "mean_absolute_difference_in_changes_between_members_as_percent_of_their_mean_size": 22.2}, "RPBE against r2SCAN": {"on_each_member's_sign": {"agree": 2, "disagree": 0}, "on_each_pair's_order": {"agree": 1, "disagree": 0}, "mean_difference": 0.255, "mean_absolute_difference_as_percent_of_the_mean_size": 19.7, "mean_absolute_difference_in_changes_between_members_as_percent_of_their_mean_size": 33.3}, "r2SCAN+rVV10 against r2SCAN": {"on_each_member's_sign": {"agree": 2, "disagree": 0}, "on_each_pair's_order": {"agree": 1, "disagree": 0}, "mean_difference": -0.02, "mean_absolute_difference_as_percent_of_the_mean_size": 1.5, "mean_absolute_difference_in_changes_between_members_as_percent_of_their_mean_size": 44.4}}}, {"quantity": "the change in the peak of the rigid traction, in per cent", "methods_and_checks": ["The work of separation is the energy to part the crystal at a cut, per unit area, and so is the sum of the two new faces' energies. The rigid one moves the two sides apart with no atom relaxed, and the traction is its slope with the opening. The relaxed work's change for each guest is the guest's energy on the new face less that in the crystal, which is the segregation energy in Rice and Wang's theory of embrittlement. A negative one weakens the crystal. The number of guests is fixed, as in a fast fracture, and every cell is neutral. r²SCAN relaxed a member in VASP 6.6.1 (a patched build), and any other functional is a single point on its structures, strained to its own lattice but for HSE06 and r²SCAN+rVV10. On the cases calculated so far, the main method missed its check against published measurements, most of them taken from abstracts or at second hand: against solutes' measured enthalpies of segregation to elements' surfaces, the sign was right in 63 of 69. The size was off by 85% (0.33 eV) at the median of 30, and typically 1.7 times the measured one, and the order was right in 87% of the pairs whose measurements differ by over 30%."], "members": [{"member": "(1 1 1)", "r2SCAN": -19.4, "PBEsol": -17.6, "RPBE": -19.5, "r2SCAN+rVV10": -17.9}, {"member": "(1 0 0)", "r2SCAN": -15.0, "PBEsol": -14.9, "RPBE": -15.1, "r2SCAN+rVV10": -14.1}], "agreement": {"margin": 1.0, "all methods": {"on_each_member's_sign": {"agree": 2, "disagree": 0}, "on_each_pair's_order": {"agree": 1, "disagree": 0}}, "PBEsol against r2SCAN": {"on_each_member's_sign": {"agree": 2, "disagree": 0}, "on_each_pair's_order": {"agree": 1, "disagree": 0}, "mean_difference": 0.95, "mean_absolute_difference_as_percent_of_the_mean_size": 5.5, "mean_absolute_difference_in_changes_between_members_as_percent_of_their_mean_size": 38.6}, "RPBE against r2SCAN": {"on_each_member's_sign": {"agree": 2, "disagree": 0}, "on_each_pair's_order": {"agree": 1, "disagree": 0}, "mean_difference": -0.1, "mean_absolute_difference_as_percent_of_the_mean_size": 0.6, "mean_absolute_difference_in_changes_between_members_as_percent_of_their_mean_size": 0.0}, "r2SCAN+rVV10 against r2SCAN": {"on_each_member's_sign": {"agree": 2, "disagree": 0}, "on_each_pair's_order": {"agree": 1, "disagree": 0}, "mean_difference": 1.2, "mean_absolute_difference_as_percent_of_the_mean_size": 7.0, "mean_absolute_difference_in_changes_between_members_as_percent_of_their_mean_size": 13.6}}}]}